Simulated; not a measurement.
{"formula": "Ru2ZnP", "space_group": "Cmcm", "property": "plasma frequency and Fermi velocity", "method": {"name": "r²SCAN", "program": "The DFT code and BoltzTraP2 26.3.1", "known_error": "In our tests on 28 metals, its plasma frequencies missed the measured ones by 13% in the median and were mostly too high, most of all in the magnets Fe and FeSn, at 1.7 and 2.6 times the measured."}, "notes": ["BoltzTraP2 interpolated the bands from 2208 irreducible k-points. The sums over the Fermi surface are at 300 K, without spin–orbit coupling. The plasma frequency is Drude's, unscreened. All electrons are taken to have one mean free path λ, which isn't calculated. Correlations that make electrons heavier are left out."], "values": {"plasma_frequency_eV": 4.12, "rms_fermi_velocity_1e5_m_per_s": 4.53, "resistivity_times_mean_free_path_1e-16_ohm_m2": 14.3, "lowest_plasma_frequency_eV": 3.38, "highest_plasma_frequency_eV": 5.1, "resistivity_times_mean_free_path_along_best_axis_1e-16_ohm_m2": 9.68, "resistivity_times_mean_free_path_along_worst_axis_1e-16_ohm_m2": 20.7}, "structure": {"cell": {"a": 3.1, "b": 11.588, "c": 6.013}, "sites": [["Ru", "8f", 0, 0.1377, 0.0042], ["Zn", "4c", 0, 0.4912, 0.25], ["P", "4c", 0, 0.7144, 0.25]], "relaxed_in": "r²SCAN", "starting_structure": "a guess, made by putting other elements into another crystal's structure, and relaxing or resizing it with learned potentials"}, "ground_state": {"method": "r²SCAN", "program": "dft", "energy_above_hull_meV_per_atom": 0, "magnetic_order": "none"}, "notes_on_the_results": {"notes": ["The plasma frequency is 5.10 eV along a, 3.67 along c and 3.38 along b, with a root mean square of 4.12. On their own k-mesh, these sums have 0.43 states per eV and atom at the Fermi level.", "The resistivity times λ is 9.68 × 10⁻¹⁶ Ω m² along a, 17.0 along b and 20.7 along c, with a harmonic mean of 14.3."]}, "run_times": {"this_property": ["r²SCAN single point with band energies (8 atoms, 480 k-points, bands at 133 k-points): 16 s on 4 vCPUs (AMD EPYC).", "r²SCAN single point with band energies, 7 runs (8 atoms, 480 k-points): from 8 s (bands at 352 k-points) to 15 s (bands at 1,104 k-points) on 16 vCPUs (AMD EPYC), summing to 78 s.", "BoltzTraP2, band interpolation and Boltzmann transport, 4 runs (8 atoms, 6 bands): from 5 s (133 irreducible k-points) to 33 s (2,208 irreducible k-points) on 4 vCPUs (AMD EPYC), summing to 52 s.", "Together these used 25 vCPU-minutes."]}}